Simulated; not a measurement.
{"formula": "AtI", "space_group": "Cmcm", "property": "Bader charges", "method": {"name": "r²SCAN+rVV10, with Bader's analysis of the density", "program": "our DFT code", "known_error": "In our tests on over 100 crystals, our DFT code's and VASP's mean charges of an element differed by 0.01 e in the median, and by about 0.3 e at most, in perchlorates, where our DFT code's match a calculation with all the electrons."}, "notes": ["A Bader charge is not an oxidation state: in a salt it's usually smaller, and in an alloy it also counts how the atoms share the space.", "Our own script averages the atoms' charges, and gives any maximum of the density on a bond between two like atoms of a non-metal or metalloid to those atoms.", "The values leave out spin–orbit coupling.", "The remaining notes are on the crystal's structure and ground state.", "Nearly all the compounds of At from which the hull is built are copies of like elements' compounds, so a missing competing phase is likelier than usual.", "Spin–orbit coupling, left out unless a result names it, is strong in At. In our r²SCAN tests it raised four astatides' formation energies by 0.2 eV per At atom, lowered KAtF₄'s by as much, and narrowed the astatides' gaps by up to 0.9 eV.", "The gap of a halide in r²SCAN+rVV10 is typically 25 to 35% too narrow, by our tests.", "With spin–orbit coupling a gap in r²SCAN+rVV10 is usually too narrow, so it needn't be nearer the real one than the gap without."], "values": {"mean_charges_e": {"At": 0.16, "I": -0.16}, "mean_basin_volumes_Å3": {"At": 44.7, "I": 43.0}}, "structure": {"cell": {"a": 7.255, "b": 5.055, "c": 9.56}, "sites": [["At", "4a", 0, 0, 0], ["I", "4c", 0, 0.3577, 0.25]], "relaxed_in": "r²SCAN+rVV10", "starting_structure": "a guess, made by putting other elements into another crystal's structure, with its cell estimated from like compounds, by learned potentials and a fit to DFT's volumes"}, "ground_state": {"method": "r²SCAN+rVV10", "program": "our DFT code", "energy_above_hull_meV_per_atom": 0, "magnetic_order": "none"}, "notes_on_the_results": {"notes": ["The remaining notes are on the crystal's structure and ground state.", "Rough estimates put some other structures of this formula higher. They rest partly on a stored DFT result in our DFT code's r²SCAN, shifted by a fit to the scale of our DFT code's r²SCAN+rVV10, and partly on a structure that a learned potential relaxed, and DFT didn't."]}, "run_times": {"this_property": ["Our DFT code, r²SCAN+rVV10 single point with Bader charges (4 atoms, 216 k-points): 20 s on 4 vCPUs (Intel Xeon)."]}}